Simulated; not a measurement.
{"material": "P6₃/mmc Ti₂AlN(10-10) on F-43m CdSe(110)", "family": "metals on semiconductors and insulators", "design": {"substrate": "CdSe F-43m", "film": "Ti2AlN", "fit": 1}, "method": "One abrupt interface between two stoichiometric slabs in vacuum, at 0 K, with the film strained to the substrate. Indices are on the axes of each space group's standard setting. Each crystal was relaxed beforehand in r²SCAN+rVV10 in VASP. The learned potential PET-MAD ranked its faces and endings, and with D3 chose the arrangement, and but for magnetic metals and some other magnets set the film's thinning and inner displacements and each slab's far face, which DFT holds as they are. r²SCAN+rVV10 in our DFT code (PAW, 480 eV, dipole correction) relaxed up to 6 Å on each side of the interface, and the same atoms of each slab alone, for up to three pairs of endings. The values are those of the pair with the highest work of separation less the cost of its two cuts, which is the potential's less what the bare slabs gain in DFT. Band edges are those of the unstrained bulk crystals in HSE06, plus any spin–orbit shift from r²SCAN in VASP, lined up by the atoms' potentials in each slab's middle, and followed to the interface along any field there.", "check_against_measurements": {"summary": "The barriers were compared with published measurements on 249 pairs, whatever face was measured and with a pair's two barriers related by its measured gap, and were 0.45 eV off for electrons and 0.53 for holes (root mean square), with the largest misses on wide gaps. Their differences between two substrates under one metal beat predicting none, though for electrons only narrowly without the gaps of over 5 eV, but those between two metals on one substrate didn't: they were 0.44 eV off against 0.38, though 70% of those measured at 0.2 eV or more had the right sign. The works were compared with those of 62 pairs, mostly from liquid drops on ceramics or glass and then raised by 28% (the median by which the solid metals' calculated surface energies exceed their liquids' measured surface tensions), and were 0.76 J/m² too high on average, most of all on nitrides, SiC and diamond, and their differences were worse than predicting none (1.04 against 0.54 J/m²). The dipole is unchecked. Where two metals' barriers were calculated to differ by 0.65 eV or more, the measured difference was typically a third of that, so a ranking of metals is the calculation's, and may not hold in real contacts. The 25 electron barriers that were calculated at 0.6 eV or less, with 1.5 eV or more for holes, were 0.5 eV too low on average. About a fifth of the library was added after this comparison: most of its magnets, ordered alloys and semimetals, every crystal of over 24 atoms, and those with Pr, Nd or a noble gas. Eleven electron barriers with those metals, seven of them Cr's, were then 0.77 eV off, or 0.43 without Cr on BN, which was 2.2 eV too low. Three more were stopped unfinished.", "properties": {"electron barrier": {"bar": "missed, with an error in a change of substrate of 0.63 eV, against a bar of 0.40 and 1.31 for predicting no change", "least_change_taken_as_resolved": "0.65 eV"}, "hole barrier": {"bar": "missed, with an error in a change of substrate of 0.80 eV, against a bar of 0.40 and 1.71 for predicting no change", "least_change_taken_as_resolved": "0.8 eV"}}, "failed": {"a barrier's change between two metals on one substrate": "an error of 0.44 eV, against a bar of 0.40 and 0.38 for predicting no change", "work of separation": "an error in a change of 1.04 J/m², against a bar of 0.45 and 0.54 for predicting no change"}}, "known_limit": "Against measurements of liquid metals on crystals with a gap, this method's works of separation did worse than predicting no change. They are those of ideal, clean faces, and can be many times the measured ones, above all on diamond, SiC and nitrides. Our DFT code often warns that a k-mesh, which is shifted off Γ, lacks the crystal's symmetry. For 107 bulk crystals with that warning, the HSE06 gaps were within 0.1 eV of VASP's. Its effect on the slabs is untested.", "warnings": ["Nothing tests whether the two crystals would react, or whether this interface could be grown. Other faces, endings or oxygen contents can give very different values."], "caution": "Some of these results are doubtful; see the notes after them.", "substrate": {"formula": "CdSe", "space_group": "F-43m", "lattice_lengths_A": [6.111, 6.111, 6.111], "face": "(110)", "cells_in_the_ending": 1, "outer_planes_before_relaxing": "CdSe, CdSe at 2.2 Å", "hse06_gap_eV": 1.39, "r2scan_rvv10_gap_without_spin_orbit_coupling_eV": 1.01, "spin_orbit_coupling_included": true, "bare_ionisation_energy_eV": 6.18, "bare_electron_affinity_eV": 4.79}, "film": {"formula": "Ti2AlN", "space_group": "P6_3/mmc", "lattice_lengths_A": [2.975, 2.975, 13.605], "face": "(10-10)", "cells_in_the_ending": 1, "outer_planes_before_relaxing": "Al, Ti₂ at 0.9 Å, N₂ at 1.7 Å, Ti₂Al at 2.6 Å", "note": "The lattice lengths are the unstrained crystal's, and the bare levels the strained film's.", "bare_work_function_eV": 4.05}, "fit": "2 cells of Ti₂AlN(10-10) on 3 of CdSe(110), with [1-210] along [001], in 79.2 Å² and 146 atoms; the film is strained by +2.7% and −4.7% in the plane and +1.3% along its normal", "values": {"electron_barrier_eV": -0.4, "hole_barrier_eV": 1.79, "work_of_separation_J_per_m2": 0.97, "shortest_distance_across_A": 2.43, "interface_dipole_eV": -0.34}, "standard_errors": {"electron_barrier_eV": 0.4, "hole_barrier_eV": 0.4, "interface_dipole_eV": 0.4}, "definitions": {"electron_barrier_eV": "The substrate's conduction edge less the Fermi level.", "hole_barrier_eV": "The Fermi level less the substrate's valence edge.", "work_of_separation_J_per_m2": "The energy to part the interface into two relaxed slabs, with the film still strained.", "shortest_distance_across_A": "The shortest distance between an atom of the substrate and one of the film.", "interface_dipole_eV": "How far joining raises the film's levels against the substrate's, from where a common vacuum level puts them.", "standard_errors": "Rough allowances for tied endings, a field in a slab, charge in r²SCAN's bands or a semimetal's gap on the k-mesh. They aren't statistical, and leave out the method's own error."}, "search": ["the learned potential PET-MAD, with D3's dispersion, relaxed 32 placings, and has a work of separation of 1.11 J/m² for this one", "CdSe ends, before relaxing and in one cell of its face, in CdSe, CdSe at 2.2 Å", "Ti₂AlN ends, before relaxing and in one cell of its face, in Al, Ti₂ at 0.9 Å, N₂ at 1.7 Å, Ti₂Al at 2.6 Å"], "other_endings": [], "bonding": "shortest distance across 2.43 Å (Al–Se, the film's atom first); contacts within 1.17 times their covalent radii and 0.7 Å of both atoms' shortest: Al–Se 1.3 per nm² at 2.43 Å, Ti–Se 5.0 per nm² at 2.63–2.83 Å, Al–Cd 1.3 per nm² at 2.75 Å, Ti–Cd 5.0 per nm² at 2.77–3.06 Å", "structure": {"cell_A": [[0.0, 6.111, 0.0], [-12.963, 0.0, 0.0], [0.0, 0.0, 50.4]], "symbols": "Cd Se Cd Se Cd Se Cd Se Cd Se Cd Se Cd Se Cd Se Cd Se Cd Se Cd Se Cd Se Cd Se Cd Se Cd Se Cd Se Cd Se Cd Se Cd Se Cd Se Cd Se Cd Se Cd Se Cd Se Cd Se Cd Se Cd Se Cd Se Cd Se Cd Se Cd Se Cd Se Cd Se Al Ti Ti N N Ti Ti Al Ti Ti Al N N Ti Ti Al Ti Ti Al N N Ti Ti Al Ti Ti Al N N Ti Ti Al Ti Ti Al N N Ti Ti Al Al Ti Ti N N Ti Ti Al Ti Ti Al N N Ti Ti Al Ti Ti Al N N Ti Ti Al Ti Ti Al N N Ti Ti Al Ti Ti Al N N Ti Ti Al", "substrate_atoms": 66, "positions_from_the_learned_potential_A": [[-8.64, 0.48, 7.57], [-6.48, 1.69, 6.84], [-6.48, 3.07, 9.06], [-8.64, 4.6, 9.23], [-8.64, 0.04, 11.39], [-6.48, 1.57, 11.3], [-6.48, 3.06, 13.49], [-8.64, 4.58, 13.49], [-8.64, 0.0, 15.65], [-6.48, 1.53, 15.65], [-6.48, 3.06, 17.81], [-8.64, 4.58, 17.81], [-8.64, 0.0, 19.98], [-6.48, 1.53, 19.98], [-6.48, 3.06, 22.14], [-8.64, 4.58, 22.14], [-8.82, 5.97, 24.36], [-6.62, 1.45, 24.25], [-6.51, 3.18, 26.15], [-8.7, 4.61, 26.66], [-8.82, 0.59, 28.32], [-6.53, 1.96, 28.63], [-4.32, 0.48, 7.57], [-2.15, 1.69, 6.84], [-2.16, 3.07, 9.06], [-4.32, 4.6, 9.23], [-4.32, 0.04, 11.39], [-2.16, 1.57, 11.3], [-2.16, 3.06, 13.49], [-4.32, 4.58, 13.49], [-4.32, 0.0, 15.65], [-2.16, 1.53, 15.65], [-2.16, 3.06, 17.81], [-4.32, 4.58, 17.81], [-4.32, 0.0, 19.98], [-2.16, 1.53, 19.98], [-2.16, 3.06, 22.14], [-4.32, 4.58, 22.14], [-4.37, 0.13, 24.15], [-2.15, 1.51, 24.29], [-2.11, 3.19, 26.27], [-4.31, 4.65, 26.26], [-5.44, 5.35, 28.46], [-1.98, 2.22, 28.82], [-12.96, 0.48, 7.57], [-10.8, 1.69, 6.84], [-10.8, 3.07, 9.06], [-12.96, 4.6, 9.23], [-12.96, 0.04, 11.39], [-10.8, 1.57, 11.3], [-10.8, 3.06, 13.49], [0.0, 4.58, 13.49], [0.0, 0.0, 15.65], [-10.8, 1.53, 15.65], [-10.8, 3.06, 17.81], [0.0, 4.58, 17.81], [0.0, 0.0, 19.98], [-10.8, 1.53, 19.98], [-10.8, 3.06, 22.14], [0.0, 4.58, 22.14], [-12.85, 0.1, 24.19], [-10.76, 1.64, 24.42], [-10.87, 2.89, 26.83], [-12.86, 4.57, 26.28], [-0.28, 5.59, 28.62], [-11.13, 1.42, 29.02], [-10.19, 2.21, 43.56], [-12.4, 0.68, 42.82], [-7.97, 0.68, 42.82], [-6.82, 2.21, 42.17], [-0.59, 2.22, 42.18], [-1.63, 0.69, 41.23], [-5.77, 0.68, 41.23], [-10.18, 0.68, 41.19], [-12.34, 5.27, 40.38], [-8.03, 5.26, 40.38], [-3.7, 5.27, 40.28], [-6.92, 0.68, 39.51], [-0.49, 0.69, 39.51], [-1.57, 2.21, 38.62], [-5.83, 2.21, 38.62], [-10.18, 2.21, 38.67], [-12.31, 0.7, 37.78], [-8.06, 0.67, 37.78], [-3.7, 0.69, 37.78], [-6.94, 2.21, 36.91], [-0.46, 2.21, 36.91], [-1.58, 0.69, 36.02], [-5.83, 0.69, 36.01], [-10.18, 0.69, 36.05], [-12.32, 5.28, 35.2], [-8.05, 5.26, 35.19], [-3.7, 5.27, 35.19], [-6.98, 0.67, 34.29], [-0.43, 0.69, 34.29], [-1.54, 2.22, 33.41], [-5.89, 2.21, 33.41], [-10.18, 2.22, 33.58], [-12.23, 0.71, 32.57], [-8.14, 0.67, 32.58], [-3.7, 0.74, 32.74], [-7.13, 5.25, 31.64], [-0.29, 5.28, 31.72], [-1.4, 0.7, 30.88], [-6.03, 0.68, 30.87], [-3.69, 5.25, 30.6], [-10.19, 5.27, 43.56], [-12.4, 3.74, 42.82], [-7.97, 3.74, 42.82], [-6.82, 5.27, 42.17], [-0.59, 5.27, 42.18], [-1.63, 3.74, 41.23], [-5.77, 3.74, 41.23], [-10.18, 3.74, 41.19], [-12.34, 2.22, 40.38], [-8.03, 2.21, 40.38], [-3.7, 2.22, 40.28], [-6.92, 3.74, 39.51], [-0.49, 3.74, 39.51], [-1.57, 5.27, 38.62], [-5.83, 5.27, 38.62], [-10.18, 5.27, 38.67], [-12.31, 3.75, 37.78], [-8.06, 3.72, 37.78], [-3.7, 3.75, 37.78], [-6.94, 5.27, 36.91], [-0.46, 5.27, 36.91], [-1.58, 3.74, 36.02], [-5.83, 3.74, 36.01], [-10.18, 3.75, 36.05], [-12.32, 2.22, 35.2], [-8.05, 2.21, 35.2], [-3.7, 2.21, 35.19], [-6.97, 3.74, 34.29], [-0.43, 3.75, 34.29], [-1.55, 5.28, 33.4], [-5.84, 5.26, 33.36], [-10.19, 5.28, 33.57], [-12.24, 3.75, 32.59], [-8.14, 3.74, 32.59], [-3.7, 3.7, 32.76], [-7.13, 2.2, 31.71], [-0.32, 2.24, 31.69], [-1.37, 3.77, 30.83], [-6.08, 3.68, 30.81], [-3.78, 2.24, 30.49]], "relaxed_positions_A": [[-8.64, 0.48, 7.57], [-6.48, 1.69, 6.84], [-6.48, 3.07, 9.06], [-8.64, 4.6, 9.23], [-8.64, 0.04, 11.39], [-6.48, 1.57, 11.3], [-6.48, 3.06, 13.49], [-8.64, 4.58, 13.49], [-8.64, 0.0, 15.65], [-6.48, 1.53, 15.65], [-6.48, 3.06, 17.81], [-8.64, 4.58, 17.81], [-8.64, 0.0, 19.98], [-6.48, 1.53, 19.98], [-6.48, 3.06, 22.14], [-8.64, 4.58, 22.14], [-8.83, 5.98, 24.36], [-6.64, 1.45, 24.24], [-6.55, 3.13, 26.2], [-8.74, 4.6, 26.63], [-8.87, 0.52, 28.38], [-6.63, 1.98, 28.67], [-4.32, 0.48, 7.57], [-2.15, 1.69, 6.84], [-2.16, 3.07, 9.06], [-4.32, 4.6, 9.23], [-4.32, 0.04, 11.39], [-2.16, 1.57, 11.3], [-2.16, 3.06, 13.49], [-4.32, 4.58, 13.49], [-4.32, 0.0, 15.65], [-2.16, 1.53, 15.65], [-2.16, 3.06, 17.81], [-4.32, 4.58, 17.81], [-4.32, 0.0, 19.98], [-2.16, 1.53, 19.98], [-2.16, 3.06, 22.14], [-4.32, 4.58, 22.14], [-4.38, 0.13, 24.17], [-2.16, 1.51, 24.28], [-2.16, 3.17, 26.3], [-4.37, 4.61, 26.24], [-5.44, 5.37, 28.48], [-1.96, 2.23, 28.83], [-12.96, 0.48, 7.57], [-10.8, 1.69, 6.84], [-10.8, 3.07, 9.06], [-12.96, 4.6, 9.23], [-12.96, 0.04, 11.39], [-10.8, 1.57, 11.3], [-10.8, 3.06, 13.49], [0.0, 4.58, 13.49], [0.0, 0.0, 15.65], [-10.8, 1.53, 15.65], [-10.8, 3.06, 17.81], [0.0, 4.58, 17.81], [0.0, 0.0, 19.98], [-10.8, 1.53, 19.98], [-10.8, 3.06, 22.14], [0.0, 4.58, 22.14], [-12.87, 0.09, 24.21], [-10.77, 1.64, 24.4], [-10.9, 2.88, 26.82], [-12.91, 4.55, 26.27], [-0.41, 5.62, 28.6], [-11.19, 1.4, 28.97], [-10.17, 2.22, 43.58], [-12.38, 0.69, 42.83], [-7.95, 0.69, 42.83], [-6.8, 2.22, 42.19], [-0.57, 2.22, 42.19], [-1.61, 0.69, 41.24], [-5.75, 0.69, 41.24], [-10.16, 0.69, 41.2], [-12.32, 5.28, 40.39], [-8.01, 5.27, 40.39], [-3.68, 5.28, 40.3], [-6.9, 0.69, 39.52], [-0.47, 0.69, 39.52], [-1.55, 2.22, 38.63], [-5.81, 2.22, 38.63], [-10.16, 2.22, 38.68], [-12.29, 0.71, 37.79], [-8.04, 0.67, 37.79], [-3.68, 0.7, 37.8], [-6.92, 2.22, 36.92], [-0.44, 2.22, 36.92], [-1.57, 0.69, 36.03], [-5.8, 0.69, 36.02], [-10.16, 0.69, 36.07], [-12.29, 5.28, 35.22], [-8.04, 5.27, 35.22], [-3.68, 5.28, 35.2], [-6.95, 0.68, 34.3], [-0.42, 0.7, 34.31], [-1.54, 2.23, 33.41], [-5.84, 2.21, 33.43], [-10.16, 2.22, 33.59], [-12.22, 0.71, 32.63], [-8.1, 0.68, 32.63], [-3.68, 0.72, 32.73], [-7.11, 5.26, 31.68], [-0.25, 5.29, 31.74], [-1.36, 0.69, 30.92], [-6.01, 0.68, 30.87], [-3.65, 5.25, 30.57], [-10.17, 5.27, 43.58], [-12.38, 3.75, 42.83], [-7.95, 3.75, 42.83], [-6.8, 5.27, 42.19], [-0.57, 5.28, 42.19], [-1.61, 3.75, 41.24], [-5.75, 3.75, 41.24], [-10.16, 3.75, 41.2], [-12.32, 2.22, 40.39], [-8.01, 2.21, 40.39], [-3.68, 2.22, 40.3], [-6.9, 3.74, 39.52], [-0.47, 3.75, 39.52], [-1.55, 5.27, 38.63], [-5.81, 5.27, 38.63], [-10.16, 5.27, 38.68], [-12.29, 3.76, 37.79], [-8.04, 3.73, 37.79], [-3.68, 3.75, 37.8], [-6.92, 5.28, 36.92], [-0.44, 5.28, 36.92], [-1.57, 3.75, 36.03], [-5.8, 3.75, 36.02], [-10.16, 3.75, 36.06], [-12.29, 2.22, 35.22], [-8.04, 2.21, 35.23], [-3.68, 2.22, 35.21], [-6.95, 3.74, 34.3], [-0.42, 3.75, 34.31], [-1.54, 5.28, 33.45], [-5.81, 5.27, 33.4], [-10.17, 5.28, 33.58], [-12.22, 3.76, 32.64], [-8.11, 3.74, 32.63], [-3.68, 3.73, 32.75], [-7.13, 2.21, 31.74], [-0.28, 2.24, 31.74], [-1.34, 3.81, 30.88], [-6.06, 3.7, 30.84], [-3.75, 2.25, 30.47]], "largest_force_eV_per_A": 0.026}, "notes_on_the_results": {"warnings": ["The Fermi level has reached r²SCAN's own conduction band, whose carriers hold it back, so the barriers are less sure. The edges are read just behind the relaxed atoms.", "A negative barrier's size isn't reliable, since the edges were corrected after the charge had settled, and the k-mesh misses the band's extremum. It means that there is little or no barrier, and that the other is about the gap.", "The joined cell has rearranged, moving an atom of Cd in CdSe by 1.4 Å, and another search could end elsewhere."]}, "run_times": ["structure search with the learned potential PET-MAD and D3 (146 atoms): 217 s on 16 vCPUs (AMD EPYC).", "r²SCAN+rVV10 potentials and edges of a bulk crystal in our DFT code (2 atoms): 6 s on 16 vCPUs (Intel Xeon).", "HSE06 band edges of a bulk crystal in our DFT code (2 atoms): 11 s on 16 vCPUs (Intel Xeon).", "r²SCAN+rVV10 relaxation of a slab in our DFT code, 3 runs (66 to 146 atoms): 60 to 850 s each on 16 vCPUs (AMD EPYC).", "r²SCAN+rVV10 single point of a slab in our DFT code (146 atoms): 431 s on 60 vCPUs (AMD EPYC).", "r²SCAN+rVV10 single point of a slab in our DFT code, 2 runs (66 to 80 atoms): 89 to 153 s each on 16 vCPUs (AMD EPYC, Intel Xeon)."]}